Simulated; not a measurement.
{"material": "amorphous Si₇₆Ta₁₇Y₇ oxide", "family": "silicate, aluminate and oxynitride glasses", "design": {"Al": 0, "Mg": 0, "Sr": 0, "La": 0, "Y": 7, "Sc": 0, "Ta": 17, "Ti": 0, "nitrogen": 0}, "nominal_atomic_percent": {"Si": 24.92, "Ta": 5.57, "Y": 2.29, "O": 67.21}, "method": "One small cell of this glass, which a learned potential quenched from the melt. r²SCAN in the DFT code relaxed the atoms without spin, in a cell whose volume the potential had set, and HSE06 was run on the result. A gap lies between a cell's highest filled and lowest empty levels at Γ, so tail and defect states count. The formation energy is from the elements' crystals and O₂ and N₂ molecules, with no correction. The quench is many orders of magnitude faster than any real melt's, and the glass has no hydrogen or pores, so a deposited film may be denser or lighter. This composition may crystallise or unmix when it is really melted.", "check_against_measurements": "None of these values has been checked against measurements.", "atoms_in_the_cell": {"O": 54, "Si": 20, "Ta": 5, "Y": 1}, "shows_crystalline_order": false, "formation_energy_ev_per_atom": -2.935, "r2scan_gap_ev": 4.109, "hse06_gap_ev": 5.277, "relaxation": {"converged": true, "steps": 12, "energy_change_ev": -0.286, "largest_force_left_ev_per_angstrom": 0.054}, "structure_from_the_learned_potential": {"cubic_cell_side_angstrom": 10.729, "positions_angstrom": {"O": [[0.718, 4.471, 2.378], [2.725, 5.999, 1.906], [2.458, 9.86, 4.482], [2.829, 10.612, 7.116], [0.369, 0.004, 9.179], [1.29, 9.062, 2.401], [6.842, 4.034, 2.359], [8.54, 0.398, 8.66], [1.196, 4.424, 5.007], [3.189, 10.588, 9.891], [4.446, 3.167, 6.011], [9.672, 8.087, 2.304], [2.961, 3.185, 1.947], [4.587, 8.899, 6.048], [3.925, 4.12, 8.849], [6.619, 9.919, 7.325], [10.036, 2.179, 5.078], [2.582, 6.985, 6.069], [2.954, 6.757, 9.063], [1.568, 4.601, 7.919], [4.319, 7.541, 0.426], [7.546, 9.508, 2.014], [5.613, 6.207, 9.354], [4.547, 1.68, 0.489], [9.069, 8.348, 6.8], [10.549, 8.957, 4.677], [10.58, 6.632, 8.189], [9.277, 0.011, 0.403], [0.71, 6.724, 3.72], [7.594, 2.143, 4.168], [5.155, 2.049, 2.971], [9.509, 4.914, 4.274], [6.549, 4.601, 7.509], [6.663, 1.899, 7.623], [1.924, 4.642, 10.656], [1.42, 8.576, 7.538], [6.065, 0.228, 9.655], [9.395, 8.72, 9.383], [7.483, 6.724, 2.334], [1.213, 1.874, 7.116], [7.367, 1.467, 1.638], [6.267, 7.23, 6.997], [9.59, 3.96, 7.081], [6.676, 5.383, 4.57], [3.121, 0.428, 2.327], [8.003, 8.369, 4.36], [5.092, 6.089, 2.566], [8.691, 10.67, 5.46], [4.215, 1.594, 8.525], [1.899, 2.421, 9.516], [8.117, 6.538, 8.585], [9.339, 0.532, 2.983], [3.771, 8.446, 2.705], [4.783, 8.566, 8.678]], "Si": [[3.884, 1.836, 1.962], [8.109, 8.141, 2.739], [2.722, 9.679, 2.884], [9.286, 7.597, 8.224], [8.363, 0.17, 1.705], [6.648, 6.114, 8.114], [4.547, 0.761, 9.9], [2.349, 3.951, 9.248], [6.704, 2.459, 2.75], [9.066, 9.074, 5.369], [4.415, 7.268, 9.591], [6.534, 5.553, 3.001], [3.972, 7.022, 1.924], [0.286, 5.147, 3.808], [5.605, 8.68, 7.263], [2.114, 4.536, 1.543], [0.226, 8.19, 3.271], [8.958, 1.165, 4.425], [9.581, 10.318, 9.6], [6.972, 0.452, 8.296]], "Ta": [[5.098, 3.133, 7.613], [1.985, 0.752, 8.598], [1.68, 6.671, 7.698], [2.715, 9.033, 6.117], [0.365, 3.297, 6.307]], "Y": [[7.959, 4.099, 5.564]]}}, "structure_relaxed_by_dft": {"cubic_cell_side_angstrom": 10.729, "positions_angstrom": {"O": [[0.717, 4.447, 2.38], [2.691, 5.977, 1.8], [2.486, 9.796, 4.445], [2.692, 0.006, 6.968], [0.341, 10.686, 9.26], [1.217, 9.12, 2.38], [6.79, 4.067, 2.392], [8.544, 0.371, 8.716], [1.128, 4.467, 5.022], [3.186, 10.547, 9.825], [4.488, 3.139, 6.069], [9.609, 8.081, 2.347], [2.941, 3.161, 1.897], [4.605, 8.919, 6.118], [3.931, 4.044, 8.851], [6.674, 9.87, 7.365], [9.901, 2.346, 5.138], [2.482, 7.047, 6.021], [3.097, 6.6, 9.037], [1.559, 4.531, 7.901], [4.429, 7.444, 0.427], [7.51, 9.56, 2.086], [5.732, 6.135, 9.348], [4.504, 1.655, 0.43], [9.083, 8.443, 6.825], [10.543, 8.941, 4.686], [10.66, 6.731, 8.054], [9.257, 10.692, 0.461], [0.751, 6.746, 3.658], [7.542, 2.171, 4.157], [5.123, 2.047, 2.915], [9.463, 5.034, 4.145], [6.616, 4.572, 7.454], [6.704, 1.843, 7.58], [1.868, 4.572, 10.615], [1.738, 8.599, 7.786], [6.058, 0.223, 9.65], [9.378, 8.68, 9.421], [7.363, 6.792, 2.378], [1.017, 1.865, 7.238], [7.362, 1.496, 1.633], [6.3, 7.197, 6.996], [9.611, 4.139, 7.08], [6.666, 5.413, 4.619], [3.101, 0.406, 2.282], [7.984, 8.421, 4.405], [4.996, 6.058, 2.676], [8.738, 0.004, 5.477], [4.225, 1.538, 8.438], [1.97, 2.345, 9.523], [8.206, 6.499, 8.519], [9.331, 0.597, 3.018], [3.699, 8.427, 2.609], [4.85, 8.502, 8.721]], "Si": [[3.861, 1.819, 1.905], [8.056, 8.175, 2.789], [2.675, 9.666, 2.839], [9.321, 7.617, 8.2], [8.346, 0.201, 1.76], [6.726, 6.058, 8.078], [4.525, 0.742, 9.83], [2.362, 3.892, 9.231], [6.671, 2.485, 2.731], [9.07, 9.134, 5.375], [4.518, 7.171, 9.598], [6.486, 5.578, 3.06], [3.948, 6.977, 1.901], [0.274, 5.18, 3.781], [5.658, 8.635, 7.312], [2.077, 4.505, 1.501], [0.198, 8.202, 3.258], [8.94, 1.248, 4.453], [9.556, 10.276, 9.662], [6.988, 0.434, 8.309]], "Ta": [[5.164, 3.112, 7.649], [1.924, 0.701, 8.59], [1.774, 6.704, 7.699], [2.763, 9.075, 6.135], [0.371, 3.401, 6.418]], "Y": [[8.05, 4.124, 5.491]]}}, "run_times": ["a learned potential's quench at 7 K/ps in LAMMPS, 4 melts to a run, 4 runs (402 to 403 atoms): 3,101 to 4,775 s each on 4 vCPUs (AMD EPYC).", "a learned potential's quench of 6 small cells in LAMMPS (79 atoms): 196 s on 4 vCPUs (AMD EPYC).", "r²SCAN relaxation, 6 runs (79 to 80 atoms): 32 to 94 s each on 16 vCPUs (AMD EPYC, Intel Xeon).", "r²SCAN single point, 6 runs (79 to 80 atoms): 6 to 13 s each on 16 vCPUs (AMD EPYC, Intel Xeon).", "HSE06 single point, 6 runs (79 to 80 atoms): 12 to 25 s each on 16 vCPUs (AMD EPYC, Intel Xeon)."]}